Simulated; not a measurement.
{"formula": "La2GeSi", "space_group": "Pmc2_1", "property": "orbital make-up of the electronic states", "method": {"name": "r²SCAN, with Löwdin's projections of the states", "program": "our DFT code", "known_error": "In our tests on 61 crystals, our DFT code and VASP agreed within 0.05 eV on a centre and 1 point on a share nine times in ten, but another choice of orbitals often changes a share by 10 to 60% of itself, and typically moves a centre by 0.1 eV, or by 0.3 for an early metal's d and 0.7 for a metal's p."}, "notes": ["Our DFT code projects the states on free atoms' orbitals, made orthogonal by Löwdin's method, and our own script averages over energy, so counts and shares are approximate.", "A shell's centre is the mean energy of the middle 80% of its filled states, over all its element's atoms, and its marks are the means around their 10% and 90% points. Its count includes its share of the bonds, so a formally empty shell has one too.", "Energies are from the Fermi level, and states are counted down to −12 eV, or −17 for La 5d, Ge 4s, Ge 4p and Si 3p. A shell may have gaps between its marks, so its centre is a mean and needn't be a level. Weight in a distant band can pull a mark far out, and the centre too.", "Densities of states are of both spins, and are converged to about 5%, except beside narrow peaks and in dips. Those at the Fermi level are averaged over about 0.1 eV, so beside a steep edge they take in its tail.", "The rest of the states lies in shells that aren't named, such as most elements' outer s, or in no orbital, as between the atoms. Most metals' empty p shells aren't projected on, so their neighbours' counts and shares take in part of that weight.", "The d shell of La is wide enough to take in part of the neighbours' states, so its weight in the filled states and at the Fermi level can be too high.", "The f shell of La is empty in the free atom, so its count is mixed in from other states, and its weight in the filled states and at the Fermi level depends much on the projection."], "caution": "The crystal's structure or ground state is in some doubt; see the notes after the results.", "values": {"filled_shells": {"La 5d": {"electrons_per_atom": 2.2, "centre_eV": -1.92, "lower_mark_eV": -6.5, "upper_mark_eV": -0.3}, "La 4f": {"electrons_per_atom": 0.1, "centre_eV": -1.61, "lower_mark_eV": -4.9, "upper_mark_eV": -0.2}, "Ge 4s": {"electrons_per_atom": 1.3, "centre_eV": -8.57, "lower_mark_eV": -10.0, "upper_mark_eV": -5.2}, "Ge 4p": {"electrons_per_atom": 2.8, "centre_eV": -2.6, "lower_mark_eV": -5.7, "upper_mark_eV": -1.1}, "Si 3p": {"electrons_per_atom": 2.7, "centre_eV": -2.5, "lower_mark_eV": -5.7, "upper_mark_eV": -1.1}}, "states_at_the_fermi_level_per_eV_per_atom": 0.72, "mean_states_per_eV_per_atom_in_ranges_from_the_fermi_level": {"−1.5 to 0 eV": 0.55, "−0.3 to 0 eV": 0.5, "0 to 0.3 eV": 0.77, "0 to 1.5 eV": 0.78}, "shares_at_the_fermi_level_percent": {"La 5d": 69, "Ge 4p": 8, "Si 3p": 8, "La 4f": 6, "Ge 4s": 1, "the rest": 8}, "states_at_the_fermi_level_per_eV_per_atom_of_its_element": {"La 5d": 0.98, "La 4f": 0.083, "Ge 4s": 0.034, "Ge 4p": 0.23, "Si 3p": 0.23}}, "structure": {"cell": {"a": 4.083, "b": 6.105, "c": 8.484}, "sites": [["La", "2a", 0, 0.1335, 0], ["La", "2b", 0.5, 0.3632, 0.3604], ["Ge", "2a", 0, 0.371, 0.6469], ["Si", "2b", 0.5, 0.1277, 0.7148]], "relaxed_in": "r²SCAN", "starting_structure": "a guess, made by putting other elements into another crystal's structure, and relaxing or resizing it with learned potentials"}, "ground_state": {"method": "r²SCAN", "program": "our DFT code", "energy_above_hull_meV_per_atom": 29, "magnetic_order": "antiferromagnetic"}, "notes_on_the_results": {"notes": ["Within 1.5 eV of the Fermi level the density of states, per eV and atom and averaged over about 0.1 eV, is highest (1.35) at the upper end of that range. Within 1.5 eV of the Fermi level it is lowest (0.29) at −1.00 eV.", "The remaining notes are on the crystal's structure and ground state.", "Learned potentials relaxed some other structures of this formula and put them higher, and DFT didn't calculate them, so one may still be lower.", "Only some starts reach its moments, and DFT often gives such a metal moments that the real one lacks, so this one's may not be real."]}, "run_times": {"this_property": ["Our DFT code, r²SCAN single point with density of states, 2 runs (8 atoms, 270 k-points, 1,408-point k-mesh for the density of states, spin-polarised): 2.2 to 7.0 min each on 16 vCPUs."]}}